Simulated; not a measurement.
{"subject": "Diffusion of O along the coincidence interface of Rh(111) with N-terminated TiN(111)", "series": ["Solutes and the host's own atoms diffusing along the coincidence interface of Rh(111) with N-terminated TiN(111), in which the moving element changes", "Diffusion of O along interfaces of Rh (fcc), in which the liner or cap changes"], "method": "Plane-wave PAW r²SCAN, at a cutoff of 540 eV, with no spin–orbit coupling, zero-point energy, tunnelling or entropy. The periodic cell has 187 sites and one defect, 10.7 Å from its images. Its size is fixed, as are the atoms at its second interface, 12.7 Å away through the Rh and 9.0 Å on the other side. The perfect crystal's cell has 108 sites, and meshes that are about as dense. A learned potential proposed the defect's forms and the hops between them, some of several atoms at once, from 4.5 Å into the Rh, where heights are negative, to 1.0 Å beyond the interface. The guest wasn't tried on the sites of the TiN or inside that, where it may lie lower. An optimiser of ours then relaxed on r²SCAN's forces the forms that might be lowest, and the forms and saddles of the lowest routes, aiming at 0.03 eV/Å, on 4 k-points and with a Gaussian smearing of 0.25 eV. Those runs had no spin. Hops in which atoms pass from site to site in a ring round the cell were left out. Each relaxed hop was traced from end to end, in steps that move no atom by more than about 1 Å, so a short one may have no points but its ends and its top. No frequencies were calculated. Each energy is a single point on 25 k-points, with a search for lower electronic states, extrapolated from a smearing of 0.15 eV. There the program solves a few k-points and interpolates to the rest, and the search's trials take a coarser mesh. The other methods are such single points on r²SCAN's deciding structures, on 25 k-points, scaled to their own volume of Rh: PBEsol (510 eV, lengths × 0.9943) and RPBE (510 eV, lengths × 1.0142). Lengths, charges and moments are r²SCAN's. A route is a chain of hops that carries O on without end, at least partly along the named direction, and its migration barrier is its highest point over that defect's lowest form. Each activation energy counts from the lowest state in its own cell, so where the interface binds the mover it can have a higher one than the crystal and still carry more. An activation energy adds the cost of forming that defect from the lowest state of O in the same cell, with the host's atoms taken from or given to the perfect crystal. O was made to travel only as an interstitial.", "known_errors": "In random cases without a gap, a second search, twice as hard and on another potential, changed the easiest direction's value by 0.03 eV on average (2% of the mean value), and by over 0.1 eV in 4 of 32, and the other direction's by 0.02 eV on average (1% of the mean value), and by over 0.1 eV in 3 of 32. In tests, mostly of metals' grain boundaries, a new search in a cell of about twice the area changed the easiest direction's value by 0.15 eV on average (8% of the mean value), and by over 0.1 eV in 7 of 12, and the other direction's by 0.13 eV on average (6% of the mean value), and by over 0.1 eV in 3 of 11. One ordered boundary or interface at 0 K isn't a real one, which is more disordered and has many routes.", "lab_check": "This sort missed its lab check, of activation energies along wires' interfaces. Differences between liners or caps were off by 0.39 eV, or 128% of their measured size. Real liners and caps are often amorphous, and ours are crystals.", "clean_interface": {"method": "r²SCAN", "surface_cells_of_wire_and_partner": [16, 13], "angle_between_their_shortest_lattice_vectors_deg": 13.9, "wire_strain_percent": 0, "partner_principal_strains_percent": [-0.4, -0.4], "wire_thickness_A": 12.7, "partner_thickness_A": 8.9, "wire_atoms_in_a_full_layer": 16, "wire_atoms_added_at_the_interface": 0, "wires_outer_layers": [{"atoms": 16, "spacing_from_the_partners_first_layer_A": 1.83}], "pairs_across_the_interface": {"Rh-N": {"shortest_A": 1.98, "within_2.56_A": {"pairs_per_nm2": 19.0, "mean_A": 2.12}}, "Rh-Ti": {"shortest_A": 2.86, "within_3.62_A": {"pairs_per_nm2": 33.0, "mean_A": 3.22}}}, "work_of_separation_J_m2": 2.13, "work_of_parting_one_layer_within_the_wire_J_m2": 4.41, "found_by": "learned potentials' searches over translations and the number of the wire's atoms, with the lowest forms relaxed in r²SCAN. The orientation and termination were chosen, and the interface was kept sharp."}, "doubts": ["Some of these results are doubtful; see the notes after them."], "in_the_perfect_crystal": [{"defect": "O on a site", "searched": {"PET-MAD": {"starts": 5, "forms": 1}, "r²SCAN": {"forms": 1}}, "forms": [{"form": "A", "O": {"neighbours_A": {"Rh": [1.97, 1.97, 1.97]}, "next_atom_beyond_those_A": 2.9, "Voronoi_volume_A3": 12.9, "from_the_nearest_Rh_site_A": 1.05, "Bader_charge_e": -0.8}, "over_the_lowest_form_eV": {"r²SCAN": 0.0}}], "lowest_form_over_the_lowest_state_of_O_here_eV": {"r²SCAN": 0.28, "PBEsol": 0.25, "RPBE": 0.17}}, {"defect": "O as an interstitial", "searched": {"PET-MAD": {"starts": 23, "forms": 2, "paths": 8}, "r²SCAN": {"forms": 2, "paths": 1}}, "forms": [{"form": "A", "O": {"neighbours_A": {"Rh": [1.91, 1.91, 1.91, 1.91]}, "next_atom_beyond_those_A": 3.17, "Voronoi_volume_A3": 10.2, "Bader_charge_e": -0.87}, "over_the_lowest_form_eV": {"r²SCAN": 0.0}}, {"form": "B", "O": {"neighbours_A": {"Rh": [2.05, 2.05, 2.05, 2.05, 2.05, 2.05]}, "next_atom_beyond_those_A": 3.33, "Voronoi_volume_A3": 8.6, "Bader_charge_e": -0.92}, "over_the_lowest_form_eV": {"r²SCAN": 0.99}}], "lowest_form_over_the_lowest_state_of_O_here_eV": {"r²SCAN": 0.0, "PBEsol": 0.0, "RPBE": 0.0}, "main_hops": [{"hop": 1, "between_forms": ["A", "B"], "atoms_that_move_A": [["O", 1.64]], "O_at_the_top": {"neighbours_A": {"Rh": [1.88, 1.88, 1.88]}, "next_atom_beyond_those_A": 2.52, "Voronoi_volume_A3": 9.6, "Bader_charge_e": -0.89}, "top_over_its_two_ends_eV": {"r²SCAN": [1.53, 0.53]}, "top_over_the_lowest_form_eV": {"r²SCAN": 1.53}}], "lowest_route_in_any_direction": {"hops_in_a_repeat": 2, "repeat_A": 2.69, "highest_hop": 1, "migration_barrier_eV": {"r²SCAN": 1.53, "PBEsol": 1.48, "RPBE": 1.33}}}], "at_the_interface": [{"defect": "O on a site", "searched": {"PET-MAD": {"starts": 28, "forms": 18}, "r²SCAN": {"forms": 4}}, "forms": [{"form": "A", "O": {"height_A": -1.94, "neighbours_A": {"Rh": [1.97, 1.98, 1.98]}, "next_atom_beyond_those_A": 2.81, "Voronoi_volume_A3": 12.6, "from_the_nearest_Rh_site_A": 1.02, "Bader_charge_e": -0.81}, "over_the_lowest_form_eV": {"r²SCAN": 0.0}}], "lowest_form_over_the_lowest_state_of_O_here_eV": {"r²SCAN": 0.0, "PBEsol": 0.0, "RPBE": 0.0}}, {"defect": "O as an interstitial", "searched": {"PET-MAD": {"starts": 169, "forms": 67, "paths": 543}, "r²SCAN": {"forms": 18, "paths": 15, "further_tops_looked_at": 7}}, "forms": [{"form": "A", "O": {"height_A": -2.38, "neighbours_A": {"Rh": [1.92, 1.92, 1.94, 1.94]}, "next_atom_beyond_those_A": 2.96, "Voronoi_volume_A3": 10.3, "Bader_charge_e": -0.88}, "over_the_lowest_form_eV": {"r²SCAN": 0.0}}, {"form": "B", "O": {"height_A": -1.4, "neighbours_A": {"Rh": [1.93, 1.96, 1.98, 2.02]}, "next_atom_beyond_those_A": 2.48, "Voronoi_volume_A3": 10.6, "Bader_charge_e": -0.9}, "atoms_between_sites": ["O", "Rh"], "host_atoms_well_off_their_sites": 1, "over_the_lowest_form_eV": {"r²SCAN": 0.18}}, {"form": "C", "O": {"height_A": -1.43, "neighbours_A": {"Rh": [1.91, 1.92, 1.92, 1.96]}, "next_atom_beyond_those_A": 2.63, "Voronoi_volume_A3": 10.3, "Bader_charge_e": -0.87}, "over_the_lowest_form_eV": {"r²SCAN": 0.43}}, {"form": "D", "O": {"height_A": -1.31, "neighbours_A": {"Rh": [2.03, 2.04, 2.05, 2.07]}, "next_atom_beyond_those_A": 2.62, "Voronoi_volume_A3": 10.8, "Bader_charge_e": -0.95}, "atoms_between_sites": ["O", "Rh", "Rh"], "host_atoms_well_off_their_sites": 2, "over_the_lowest_form_eV": {"r²SCAN": 0.52}}, {"form": "E", "O": {"height_A": -1.36, "neighbours_A": {"Rh": [1.93, 1.94, 1.95, 1.96]}, "next_atom_beyond_those_A": 2.76, "Voronoi_volume_A3": 10.4, "Bader_charge_e": -0.87}, "over_the_lowest_form_eV": {"r²SCAN": 0.58}}, {"form": "F", "O": {"height_A": -1.33, "neighbours_A": {"Rh": [1.99, 2.05, 2.13, 2.17, 2.35]}, "next_atom_beyond_those_A": 2.75, "Voronoi_volume_A3": 10.6, "Bader_charge_e": -0.91}, "atoms_between_sites": ["O", "Rh"], "host_atoms_well_off_their_sites": 1, "over_the_lowest_form_eV": {"r²SCAN": 0.59}}, {"form": "G", "O": {"height_A": -1.49, "neighbours_A": {"Rh": [1.89, 1.96, 1.96, 1.98]}, "next_atom_beyond_those_A": 2.54, "Voronoi_volume_A3": 10.5, "Bader_charge_e": -0.9}, "over_the_lowest_form_eV": {"r²SCAN": 0.6}}, {"form": "H", "O": {"height_A": -1.74, "neighbours_A": {"Rh": [1.97, 2.04, 2.07, 2.09, 2.16]}, "next_atom_beyond_those_A": 2.46, "Voronoi_volume_A3": 9.5, "Bader_charge_e": -0.94}, "over_the_lowest_form_eV": {"r²SCAN": 1.01}}], "lowest_form_over_the_lowest_state_of_O_here_eV": {"r²SCAN": 0.65, "PBEsol": 0.69, "RPBE": 0.74}, "main_hops": [{"hop": 1, "between_forms": ["D", "B"], "atoms_that_move_A": [["Rh", 1.08], ["O", 0.88]], "O_at_the_top": {"height_A": -1.38, "neighbours_A": {"Rh": [1.94, 2.0, 2.05, 2.16]}, "next_atom_beyond_those_A": 2.51, "Voronoi_volume_A3": 11.0, "Bader_charge_e": -0.93}, "top_over_its_two_ends_eV": {"r²SCAN": [0.42, 0.76]}, "top_over_the_lowest_form_eV": {"r²SCAN": 0.94}}, {"hop": 2, "between_forms": ["H", "C"], "atoms_that_move_A": [["O", 1.28]], "O_at_the_top": {"height_A": -1.65, "neighbours_A": {"Rh": [1.9, 1.92, 1.93]}, "next_atom_beyond_those_A": 2.52, "Voronoi_volume_A3": 10.2, "Bader_charge_e": -0.92}, "top_over_its_two_ends_eV": {"r²SCAN": [0.07, 0.64]}, "top_over_the_lowest_form_eV": {"r²SCAN": 1.07}}, {"hop": 3, "between_forms": ["H", "E"], "atoms_that_move_A": [["O", 1.34]], "O_at_the_top": {"height_A": -1.42, "neighbours_A": {"Rh": [1.91, 1.95, 1.97]}, "next_atom_beyond_those_A": 2.25, "Voronoi_volume_A3": 9.9, "Bader_charge_e": -0.91}, "top_over_its_two_ends_eV": {"r²SCAN": [0.19, 0.62]}, "top_over_the_lowest_form_eV": {"r²SCAN": 1.2}}, {"hop": 4, "between_forms": ["F", "G"], "atoms_that_move_A": [["O", 1.36], ["Rh", 1.02]], "O_at_the_top": {"height_A": -1.46, "neighbours_A": {"Rh": [1.96, 2.02, 2.03, 2.07]}, "next_atom_beyond_those_A": 2.47, "Voronoi_volume_A3": 10.1, "Bader_charge_e": -0.92}, "top_over_its_two_ends_eV": {"r²SCAN": [0.62, 0.61]}, "top_over_the_lowest_form_eV": {"r²SCAN": 1.21}}], "lowest_route_along_[-101]": {"hops_in_a_repeat": 16, "repeat_A": {"[-101]": 5.38, "[1-21]": 9.31}, "highest_hop": 4, "migration_barrier_eV": {"r²SCAN": 1.21, "PBEsol": 1.36, "RPBE": 1.12}}, "lowest_route_along_[1-21]": {"hops_in_a_repeat": 16, "repeat_A": {"[-101]": 5.38, "[1-21]": 9.31}, "highest_hop": 4, "migration_barrier_eV": {"r²SCAN": 1.21, "PBEsol": 1.36, "RPBE": 1.12}}}], "result": {"in the perfect crystal": {"carried_in_r²SCAN_by": "O as an interstitial", "activation_energy_eV": {"r²SCAN": 1.53, "PBEsol": 1.48, "RPBE": 1.33}}, "along [-101]": {"carried_in_r²SCAN_by": "O as an interstitial", "activation_energy_eV": {"r²SCAN": 1.86, "PBEsol": 2.05, "RPBE": 1.86}}, "along [1-21]": {"carried_in_r²SCAN_by": "O as an interstitial", "activation_energy_eV": {"r²SCAN": 1.86, "PBEsol": 2.05, "RPBE": 1.86}}, "segregation_energy_eV_negative_if_bound": {"r²SCAN": -1.21, "PBEsol": -1.26, "RPBE": -1.31}, "easiest_top_over_the_lowest_state_in_the_perfect_crystal_eV": {"r²SCAN": 0.65, "PBEsol": 0.79, "RPBE": 0.55}, "easiest_direction_less_the_perfect_crystal_eV": {"r²SCAN": 0.33, "PBEsol": 0.57, "RPBE": 0.53}, "agreement": "The methods agree on the sign. In r²SCAN, PBEsol and RPBE the activation energy is higher along the interface. They span 0.24 eV, or 42% of the largest.", "with_the_segregation_energy_counted": {"about": "That difference plus the segregation energy is the change in the activation energy of the flux of O, while it's dilute and in equilibrium with the perfect crystal. A strongly bound one soon fills its sites, and then gains less.", "easiest_direction_less_the_perfect_crystal_eV": {"r²SCAN": -0.88, "PBEsol": -0.7, "RPBE": -0.78}, "agreement": "The methods agree on the sign. In r²SCAN, PBEsol and RPBE that flux has a lower activation energy along the interface. They span 0.18 eV, or 20% of the largest."}, "log10_rates": {"about": "The common logarithm of (kT/h) exp(−E/kT), per second, with that activation energy as E. The prefactor is assumed, and entropies and correlation are left out, so it may be off by a few powers of ten.", "at_100_C": {"easiest direction": {"r²SCAN": -12.2, "PBEsol": -14.8, "RPBE": -12.2, "spread": 2.6}, "perfect crystal": {"r²SCAN": -7.8, "PBEsol": -7.1, "RPBE": -5.1, "spread": 2.7}}, "at_400_C": {"easiest direction": {"r²SCAN": -0.8, "PBEsol": -2.2, "RPBE": -0.8, "spread": 1.4}, "perfect crystal": {"r²SCAN": 1.7, "PBEsol": 2.1, "RPBE": 3.2, "spread": 1.5}}}}, "structures": {"of": "O as an interstitial, at the interface, relaxed in r²SCAN", "cell_A": [[10.7495, 0.0, 0.0], [-5.3747, 9.3093, 0.0], [-5.3747, 3.1031, 21.6533]], "interface_at_z_A": 10.83, "symbols": "Rh Rh Rh Rh Rh Rh Rh Rh Rh Rh Rh Rh Rh Rh Rh Rh Ti Ti Ti Ti Ti Ti Ti Ti Ti Ti Ti Ti Ti N N N N N N N N N N N N N Rh Rh Rh Rh Rh Rh Rh Rh Rh Rh Rh Rh Rh Rh Rh Rh Rh Rh Rh Rh Rh Rh Rh Rh Rh Rh Rh Rh Rh Rh Rh Rh Rh Rh Rh Rh Rh Rh Rh Rh Rh Rh Rh Rh Rh Rh Rh Rh Rh Rh Rh Rh Rh Rh Rh Rh Rh Rh Rh Rh Rh Rh Rh Rh Rh Rh Rh Rh Rh Rh Rh Rh Rh Rh Rh Rh Rh Rh Rh Rh N N N N N N N N N N N N N Ti Ti Ti Ti Ti Ti Ti Ti Ti Ti Ti Ti Ti N N N N N N N N N N N N N Ti Ti Ti Ti Ti Ti Ti Ti Ti Ti Ti Ti Ti N N N N N N N N N N N N N O", "lowest_form_A": [[-5.03, 3.46, 20.6], [-6.44, 5.83, 20.63], [-7.84, 8.12, 20.63], [-9.17, 10.39, 20.6], [-2.36, 3.34, 20.6], [-3.79, 5.76, 20.55], [-5.13, 8.16, 20.62], [-6.36, 10.42, 20.55], [0.4, 3.37, 20.63], [-1.06, 5.63, 20.63], [-2.45, 7.96, 20.62], [-3.61, 10.38, 20.62], [3.08, 3.44, 20.63], [1.65, 5.73, 20.65], [0.23, 7.99, 20.63], [-1.03, 10.32, 20.55], [-1.63, 6.72, 17.83], [-3.73, 8.83, 17.93], [-4.52, 5.94, 17.79], [-5.84, 10.97, 17.79], [-6.61, 8.07, 17.83], [3.3, 5.22, 17.79], [-2.48, 3.81, 17.78], [-8.7, 10.27, 17.78], [1.26, 7.42, 17.79], [0.38, 4.55, 17.79], [5.37, 3.11, 17.78], [-0.82, 9.6, 17.79], [-2.95, 11.71, 17.83], [-3.28, 7.12, 18.84], [-5.44, 9.3, 18.84], [-6.2, 6.38, 18.72], [-7.46, 11.47, 18.85], [2.49, 8.59, 18.72], [1.65, 5.73, 18.67], [-4.15, 4.29, 18.85], [0.42, 10.74, 18.85], [-0.37, 7.92, 18.72], [-1.25, 5.03, 18.72], [3.7, 3.57, 18.72], [-2.47, 10.08, 18.84], [0.76, 2.89, 18.72], [-3.73, 8.84, 1.15], [0.29, 1.86, 1.13], [-1.06, 4.21, 1.15], [-2.4, 6.54, 1.13], [-1.03, 8.85, 1.13], [2.98, 1.83, 1.13], [1.61, 4.16, 1.12], [0.3, 6.55, 1.12], [1.68, 8.85, 1.14], [5.68, 1.85, 1.15], [4.32, 4.14, 1.14], [3.03, 6.49, 1.11], [4.37, 8.84, 1.13], [8.37, 1.86, 1.15], [7.02, 4.18, 1.15], [5.68, 6.5, 1.13], [-2.38, 8.07, 3.32], [1.65, 1.08, 3.32], [0.31, 3.42, 3.31], [-1.03, 5.75, 3.32], [0.3, 8.06, 3.32], [4.33, 1.09, 3.32], [2.99, 3.41, 3.32], [1.66, 5.74, 3.3], [2.99, 8.05, 3.31], [7.02, 1.08, 3.33], [5.67, 3.42, 3.33], [4.32, 5.75, 3.3], [-5.07, 8.07, 3.32], [-1.04, 1.08, 3.32], [-2.38, 3.42, 3.33], [-3.73, 5.75, 3.32], [-1.04, 7.3, 5.52], [-2.38, 9.62, 5.53], [1.65, 2.63, 5.52], [0.33, 4.98, 5.48], [1.65, 7.3, 5.5], [0.3, 9.63, 5.51], [4.34, 2.64, 5.52], [3.0, 4.97, 5.49], [4.34, 7.3, 5.5], [2.99, 9.6, 5.49], [7.02, 2.64, 5.52], [5.66, 4.98, 5.48], [-3.72, 7.3, 5.52], [-5.07, 9.62, 5.52], [-1.04, 2.64, 5.5], [-2.38, 4.97, 5.51], [0.32, 6.54, 7.7], [-1.06, 8.85, 7.72], [3.0, 1.88, 7.72], [1.7, 4.2, 7.69], [2.98, 6.53, 7.69], [1.6, 8.82, 7.69], [5.64, 1.89, 7.73], [4.32, 4.24, 7.69], [5.67, 6.58, 7.71], [4.33, 8.81, 7.68], [8.35, 1.67, 7.67], [-3.88, 4.33, 7.66], [-2.37, 6.54, 7.72], [-3.72, 8.85, 7.69], [0.34, 1.84, 7.71], [-0.84, 4.27, 7.63], [1.65, 5.74, 9.86], [0.22, 8.03, 9.89], [-1.04, 10.46, 9.96], [3.08, 3.48, 9.88], [4.34, 5.85, 9.89], [2.91, 8.1, 9.89], [1.54, 10.39, 9.9], [5.74, 3.53, 9.91], [-3.7, 5.77, 9.97], [-5.1, 8.14, 9.92], [-6.41, 10.33, 9.86], [-2.3, 3.22, 10.37], [-1.02, 5.65, 9.9], [-2.41, 8.03, 9.91], [-3.65, 10.39, 9.91], [0.4, 3.35, 9.9], [-2.03, 2.1, 11.91], [-4.19, 4.33, 11.69], [0.4, 10.7, 11.7], [4.54, 6.42, 11.8], [3.65, 3.53, 11.8], [-2.5, 10.02, 11.67], [2.54, 8.57, 11.81], [1.64, 5.72, 11.84], [0.78, 2.86, 11.82], [-5.38, 9.29, 11.69], [-0.4, 7.9, 11.8], [-1.25, 5.07, 11.81], [-3.3, 7.16, 11.66], [-0.84, 3.39, 12.76], [-2.94, 5.53, 12.74], [7.0, 2.63, 12.68], [-4.97, 7.63, 12.74], [4.92, 4.72, 12.68], [4.11, 1.85, 12.74], [-6.98, 9.77, 12.78], [2.91, 6.9, 12.73], [2.03, 4.04, 12.73], [-4.13, 10.49, 12.73], [0.87, 9.06, 12.69], [-0.01, 6.24, 12.73], [-2.08, 8.34, 12.74], [-2.5, 3.82, 14.05], [-4.55, 5.97, 14.06], [5.37, 3.09, 14.04], [-6.61, 8.1, 14.08], [3.3, 5.24, 14.09], [2.47, 2.37, 14.07], [2.05, 10.26, 14.07], [1.23, 7.4, 14.09], [0.4, 4.53, 14.1], [-5.78, 10.96, 14.1], [-0.84, 9.54, 14.06], [-1.67, 6.69, 14.07], [-3.73, 8.83, 14.06], [-1.28, 5.03, 15.27], [-3.31, 7.18, 15.29], [-4.15, 4.28, 15.25], [-5.36, 9.29, 15.3], [-6.18, 6.42, 15.26], [3.72, 3.55, 15.27], [-7.47, 11.46, 15.27], [2.49, 8.6, 15.27], [1.64, 5.72, 15.26], [0.81, 2.84, 15.28], [0.41, 10.73, 15.25], [-0.43, 7.9, 15.26], [-2.5, 10.02, 15.29], [-2.91, 5.48, 16.47], [-4.96, 7.64, 16.5], [4.96, 4.76, 16.46], [-7.04, 9.79, 16.48], [2.89, 6.92, 16.44], [2.06, 4.05, 16.44], [-3.73, 2.62, 16.47], [0.82, 9.08, 16.46], [-0.01, 6.21, 16.44], [-0.85, 3.34, 16.46], [-1.24, 11.22, 16.47], [-2.08, 8.36, 16.5], [-4.14, 10.49, 16.5], [-2.37, 3.45, 8.44]], "top_of_the_easiest_route_A": [[-5.03, 3.46, 20.6], [-6.44, 5.83, 20.63], [-7.84, 8.12, 20.63], [-9.17, 10.39, 20.6], [-2.36, 3.34, 20.6], [-3.79, 5.76, 20.55], [-5.13, 8.16, 20.62], [-6.36, 10.42, 20.55], [0.4, 3.37, 20.63], [-1.06, 5.63, 20.63], [-2.45, 7.96, 20.62], [-3.61, 10.38, 20.62], [3.08, 3.44, 20.63], [1.65, 5.73, 20.65], [0.23, 7.99, 20.63], [-1.03, 10.32, 20.55], [-1.63, 6.72, 17.83], [-3.73, 8.83, 17.93], [-4.52, 5.94, 17.79], [-5.84, 10.97, 17.79], [-6.61, 8.07, 17.83], [3.3, 5.22, 17.79], [-2.48, 3.81, 17.78], [-8.7, 10.27, 17.78], [1.26, 7.42, 17.79], [0.38, 4.55, 17.79], [5.37, 3.11, 17.78], [-0.82, 9.6, 17.79], [-2.95, 11.71, 17.83], [-3.28, 7.12, 18.84], [-5.44, 9.3, 18.84], [-6.2, 6.38, 18.72], [-7.46, 11.47, 18.85], [2.49, 8.59, 18.72], [1.65, 5.73, 18.67], [-4.15, 4.29, 18.85], [0.42, 10.74, 18.85], [-0.37, 7.92, 18.72], [-1.25, 5.03, 18.72], [3.7, 3.57, 18.72], [-2.47, 10.08, 18.84], [0.76, 2.89, 18.72], [-3.74, 8.8, 1.15], [0.27, 1.83, 1.13], [-1.08, 4.18, 1.14], [-2.41, 6.5, 1.13], [-1.04, 8.81, 1.13], [2.96, 1.79, 1.12], [1.59, 4.13, 1.12], [0.29, 6.52, 1.13], [1.67, 8.8, 1.15], [5.67, 1.82, 1.15], [4.31, 4.11, 1.14], [3.0, 6.45, 1.12], [4.35, 8.8, 1.13], [8.35, 1.83, 1.15], [7.0, 4.14, 1.15], [5.66, 6.46, 1.13], [-2.41, 8.0, 3.31], [1.62, 1.01, 3.31], [0.28, 3.34, 3.31], [-1.07, 5.68, 3.33], [0.28, 8.0, 3.32], [4.3, 1.02, 3.31], [2.96, 3.35, 3.31], [1.62, 5.67, 3.31], [2.96, 7.99, 3.32], [7.0, 1.01, 3.33], [5.65, 3.35, 3.32], [4.31, 5.68, 3.31], [-5.1, 8.0, 3.32], [-1.07, 1.01, 3.32], [-2.41, 3.34, 3.33], [-3.75, 5.68, 3.31], [-1.08, 7.21, 5.52], [-2.42, 9.53, 5.52], [1.6, 2.55, 5.48], [0.24, 4.88, 5.48], [1.6, 7.21, 5.5], [0.26, 9.53, 5.51], [4.29, 2.55, 5.48], [2.94, 4.89, 5.48], [4.3, 7.2, 5.51], [2.95, 9.53, 5.52], [6.98, 2.54, 5.52], [5.65, 4.88, 5.5], [-3.76, 7.2, 5.52], [-5.1, 9.52, 5.51], [-1.09, 2.54, 5.5], [-2.43, 4.87, 5.5], [0.24, 6.38, 7.67], [-1.11, 8.74, 7.75], [2.88, 1.78, 7.62], [1.57, 4.11, 7.65], [2.94, 6.42, 7.68], [1.57, 8.7, 7.68], [5.59, 1.79, 7.67], [4.28, 4.17, 7.62], [5.66, 6.42, 7.71], [4.29, 8.72, 7.69], [8.33, 1.7, 7.7], [-3.77, 4.05, 7.7], [-2.42, 6.37, 7.69], [-3.77, 8.73, 7.69], [0.27, 1.74, 7.69], [-1.09, 4.04, 7.69], [1.61, 5.6, 9.85], [0.23, 7.78, 9.86], [-1.09, 9.87, 10.4], [2.93, 3.41, 9.78], [4.32, 5.7, 9.89], [2.89, 7.97, 9.89], [1.56, 10.19, 9.8], [5.67, 3.3, 10.65], [-3.77, 5.48, 9.84], [-5.12, 7.97, 9.89], [-6.44, 10.22, 9.91], [-2.41, 3.14, 9.9], [-1.11, 5.49, 9.87], [-2.53, 7.75, 9.91], [-3.68, 10.27, 9.87], [0.32, 3.24, 9.88], [-2.05, 2.23, 11.74], [-4.04, 4.49, 11.76], [0.47, 10.75, 11.7], [4.58, 6.47, 11.76], [3.7, 3.59, 11.76], [-2.54, 10.11, 11.76], [2.54, 8.61, 11.77], [1.66, 5.76, 11.83], [0.8, 2.9, 11.8], [-5.38, 9.35, 11.65], [-0.38, 7.96, 11.78], [-1.23, 5.13, 11.82], [-3.28, 7.26, 11.77], [-0.83, 3.44, 12.7], [-2.9, 5.6, 12.78], [7.08, 2.7, 12.77], [-4.96, 7.7, 12.74], [4.95, 4.83, 12.73], [4.14, 1.95, 12.78], [-6.98, 9.86, 12.72], [2.93, 6.96, 12.72], [2.06, 4.08, 12.69], [-4.15, 10.54, 12.76], [0.92, 9.13, 12.72], [0.02, 6.29, 12.72], [-2.07, 8.42, 12.76], [-2.46, 3.86, 14.07], [-4.54, 6.02, 14.08], [5.39, 3.15, 14.04], [-6.6, 8.15, 14.07], [3.33, 5.29, 14.07], [2.49, 2.42, 14.08], [2.08, 10.32, 14.04], [1.25, 7.45, 14.07], [0.43, 4.57, 14.08], [-5.78, 11.01, 14.07], [-0.82, 9.6, 14.08], [-1.64, 6.74, 14.09], [-3.72, 8.88, 14.08], [-1.26, 5.05, 15.27], [-3.3, 7.22, 15.31], [-4.14, 4.32, 15.27], [-5.36, 9.33, 15.3], [-6.18, 6.48, 15.27], [3.74, 3.59, 15.27], [-7.44, 11.49, 15.26], [2.51, 8.64, 15.26], [1.66, 5.76, 15.25], [0.82, 2.89, 15.27], [0.43, 10.78, 15.26], [-0.4, 7.94, 15.27], [-2.5, 10.06, 15.3], [-2.89, 5.51, 16.48], [-4.96, 7.67, 16.51], [4.97, 4.79, 16.46], [-7.03, 9.81, 16.48], [2.9, 6.94, 16.43], [2.06, 4.08, 16.44], [-3.72, 2.65, 16.48], [0.83, 9.1, 16.46], [0.0, 6.24, 16.43], [-0.83, 3.36, 16.46], [-1.23, 11.24, 16.48], [-2.07, 8.38, 16.51], [-4.14, 10.52, 16.5], [-0.8, 11.51, 9.37]]}, "notes_on_the_results": {"doubts": ["For O as an interstitial, at the interface: the host can rebuild around it into a structure that is 0.72 eV lower in r²SCAN, at the relaxations' settings. That was set aside, so its forms here are only metastable, and a route through rebuilt ones might have a lower top."]}, "run_times": ["search for forms and paths on the learned potential PET-MAD, 16 runs (108 to 188 atoms): 2 to 2,698 s each on 8 vCPUs (AMD EPYC, Intel Xeon).", "search for forms and paths on the learned potential PET-MAD (188 atoms): 5,093 s on 16 vCPUs (AMD EPYC).", "r²SCAN relaxations of forms, paths and saddles in the DFT code, 41 runs (187 to 188 atoms): 205 to 6,986 s each on 16 vCPUs (AMD EPYC, Intel Xeon).", "r²SCAN single point, with a search for lower electronic states, in the DFT code, 14 runs (187 to 188 atoms): 83 to 144 s each on one H100.", "PBEsol stresses of the perfect crystal, for its lattice, in the DFT code (1 atoms): 6 s on 16 vCPUs (AMD EPYC).", "PBEsol single point, with a search for lower electronic states, in the DFT code, 5 runs (108 to 188 atoms): 22 to 51 s each on one H100.", "RPBE stresses of the perfect crystal, for its lattice, in the DFT code (1 atoms): 5 s on 16 vCPUs (AMD EPYC).", "RPBE single point, with a search for lower electronic states, in the DFT code, 6 runs (108 to 188 atoms): 24 to 83 s each on one H100.", "r²SCAN single point, with a search for lower electronic states, in the DFT code, in which at least one calculation stopped for want of memory: 171 s on 16 vCPUs (Intel Xeon).", "PBEsol single point, with a search for lower electronic states, in the DFT code, 4 runs (108 to 187 atoms): 155 to 1,280 s each on 16 vCPUs (AMD EPYC, Intel Xeon).", "RPBE single point, with a search for lower electronic states, in the DFT code, in which at least one calculation stopped for want of memory: 93 s on 16 vCPUs (Intel Xeon).", "r²SCAN relaxations of forms, paths and saddles in the DFT code, 4 runs (108 to 109 atoms): 280 to 502 s each on 8 vCPUs (AMD EPYC, AMD EPYC 9755, Intel Xeon).", "r²SCAN single point, with a search for lower electronic states, in the DFT code, 4 runs (108 to 109 atoms): 495 to 1,091 s each on 16 vCPUs (AMD EPYC, Intel Xeon, Intel Xeon 6975P-C).", "RPBE single point, with a search for lower electronic states, in the DFT code, 3 runs (108 to 109 atoms): 250 to 737 s each on 16 vCPUs (AMD EPYC, AMD EPYC 9755, Intel Xeon).", "r²SCAN single point, with a search for lower electronic states, in the DFT code (108 atoms): 37 s on one H200."]}